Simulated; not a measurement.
{"formula": "Hf2Zr3Ga3", "space_group": "P6_3/mcm", "property": "plasma frequency and Fermi velocity", "method": {"name": "r²SCAN", "program": "The DFT code and BoltzTraP2 26.3.1", "known_error": "In our tests on 28 metals, its plasma frequencies missed the measured ones by 13% in the median and were mostly too high, most of all in the magnets Fe and FeSn, at 1.7 and 2.6 times the measured."}, "notes": ["BoltzTraP2 interpolated the bands from 360 irreducible k-points. The sums over the Fermi surface are at 300 K, without spin–orbit coupling. The plasma frequency is Drude's, unscreened. All electrons are taken to have one mean free path λ, which isn't calculated. Correlations that make electrons heavier are left out.", "These are the figures of the magnetic order that is given, and can change much with that order."], "caution": "The crystal's structure or ground state is in some doubt; see the notes after the results.", "values": {"plasma_frequency_eV": 2.18, "rms_fermi_velocity_1e5_m_per_s": 2.12, "resistivity_times_mean_free_path_1e-16_ohm_m2": 23.6, "lowest_plasma_frequency_eV": 1.99, "highest_plasma_frequency_eV": 2.51, "resistivity_times_mean_free_path_along_best_axis_1e-16_ohm_m2": 17.4, "resistivity_times_mean_free_path_along_worst_axis_1e-16_ohm_m2": 28.7}, "structure": {"cell": {"a": 8.032, "c": 5.747}, "sites": [["Hf", "4d", "1/3", "2/3", 0], ["Zr", "6g", 0.2443, 0, 0.25], ["Ga", "6g", 0.6067, 0, 0.25]], "relaxed_in": "r²SCAN", "starting_structure": "a guess, made by putting other elements into another crystal's structure, and relaxing or resizing it with learned potentials"}, "ground_state": {"method": "r²SCAN", "program": "dft", "energy_above_hull_meV_per_atom": 0, "magnetic_order": "antiferromagnetic", "kind_of_order_is_decided_in_this_method": false}, "notes_on_the_results": {"notes": ["The plasma frequency is 1.99 eV in the ab plane and 2.51 along c, with a root mean square of 2.18. On their own k-mesh, these sums have 0.81 states per eV and atom at the Fermi level.", "The resistivity times λ is 28.7 × 10⁻¹⁶ Ω m² in the ab plane and 17.4 along c, with a harmonic mean of 23.6.", "The remaining notes are on the crystal's structure and ground state.", "The magnetic order is undecided, since the lowest states are too close to rank with confidence. DFT often gives a metal weak moments that the real one lacks, so this one's may not be real."]}, "run_times": {"this_property": ["r²SCAN single point with band energies, 7 runs (16 atoms, 324 k-points, spin-polarised): from 35 s (bands at 35 k-points) to 3.0 min (bands at 320 k-points) on 16 vCPUs (AMD EPYC), summing to 13 min.", "BoltzTraP2, band interpolation and Boltzmann transport, 4 runs (16 atoms, 16 bands): from 3 s (70 irreducible k-points) to 6 s (360 irreducible k-points) on 4 vCPUs (AMD EPYC), summing to 16 s.", "Together these used 3.6 vCPU-hours."]}}